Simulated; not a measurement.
{"series": "Thermal ALD from Ni(dmap)2 and Si2Cl6 and then H2", "what_changes": "the film or its face", "about": "These values are gathered from the members' own records, and the series may have further members that aren't given here. A pair of members is compared in the methods that have both. The methods disagree on it if two put it in opposite orders, each by more than any stated margin, and it's otherwise too close to tell if one is within that margin. Signs are counted likewise. A percentage is null where the mean size is within the margin. Agreement between methods doesn't show that they're right.", "quantities": [{"quantity": "the lowest temperature at which the precursor by itself goes on depositing its metal, or a carbide, nitride, oxide or phosphide of it, in K", "methods_and_checks": ["Our own mean-field simulations of thermal ALD on one face of the film, every 25 °C from 50 to 650 °C, with rate constants from plane-wave DFT: rev-vdW-DF2's structures and vibrations, and each functional's single points. Doses are 10 Pa of the precursor for 2 s and 100 Pa of each co-reactant for 10 s. optB88-vdW is close kin to rev-vdW-DF2, and RPBE has no dispersion, which can give a molecule a false barrier to landing. The model has only the film's own surface and buries free carbon only where a quantity says so, so it can miss the decomposition that ends a real window. It assumes that by-products never return, so that an uphill cycle can run, that a dose of Si or B limits itself, and that just one layer of a compound film can react in a cycle, and mixes freely. It also assumes that H and a co-reactant's own species don't crowd the precursor's, though in DFT's layers they do. Many windows rest on that, so a note gives rev-vdW-DF2's value with shared crowding where it differs. Each cycle has its own list of steps, whose choice can change a carbon-bearing precursor's growth hundreds of times, and decide whether there is any. A full layer can jam, since a step's products need their whole size in it, which can give a false lack of growth. Growth can be very sensitive to those sizes: making one residue 7% smaller cut one cycle's a hundredfold, and giving fragments that differ only in H their own sizes, in place of one, moved some onsets by over 200 K, in several functionals alike. Growth counts as the film's where it's near its composition, the precursor doesn't go on depositing with its residues, and no one foreign solid stays favoured, with over one atom a nm² of its foreign elements on the face, through all the doses (in unlimited growth, the precursor's) of the last cycle, or of most of the last ones where they swing. One usually is after some dose, so a real film may be impure. Growth doesn't count as self-limited where a longer dose of the precursor, or of a co-reactant with Al or Zn, was found to raise the deposit steeply, to several layers. All four functionals put every checked deposition from a halide, a carbonyl or RuO4 too far uphill, by about half of its enthalpy's mean size, so a lack of growth, or etching, may be false even where they agree. This model missed our pass mark against published processes (70% of each outcome right, and temperatures within 50 K, better than guessing their median and 75% in order). So did an earlier version, whose cases guided its changes. It ran at its own doses, on flat faces, and is fitted to no case, but wasn't built blind to any. Growth counted, self-limited or not, at any temperature that the paper tried, unless one foreign solid stayed favoured. The figures are rev-vdW-DF2's. Its new cases are too few for a pass. Of 6 processes that grew the metal, it grew it in 3, but all of those are just old cases with one more dose. In 6 that grew an oxide or a nitride, it grew no metal, but nothing else either. For 7 precursors, its temperatures of decomposition were a mean 219 K from the published ones (42% of the absolute temperature; +162 K with its sign), or 120 K (23%; +40 K) if their carbon can become graphite, against 85 K for guessing their median. Many of the published ones are only upper bounds, and one is disputed. On the old cases, which are no test of the changes, it grew the metal in 19 of the 24 that did (RPBE in 4, and rev-vdW-DF2 in 2 if every adsorbate crowds every other), and wrongly in 3 of the 11 that didn't. It was off by 78 K (16%; +58 K) in 18 lowest reported temperatures of growth, against 47 K for guessing, and by 267 K (50%; +255 K) in 8 of decomposition, or 126 K (24%; +37 K) with graphite, against 86 K. Temperatures outside 50 to 650 °C count as those ends, and without graphite 9 of the 15 precursors didn't decompose below 650 °C. Most of the processes that grew the metal burn the ligands of Ru, Rh or Ir, and none confirms the model's growth from a chloride, or of a silicide or an aluminide. The model also missed our pass mark on published processes for Co, Cu, Ni, Pt, W and four nitrides, with no silicide or aluminide among them. They were listed beforehand, but the model was then changed after runs on closely related cycles, and a few weren't calculated. In rev-vdW-DF2 it grew the metal in 13 of 15 that did (7 if every adsorbate crowds every other, and 4 in RPBE), though two of those were only a Cu precursor's own decomposition. The count stayed at 13 until more of nitrogen's steps were added, which made it 14, but that came after these results had been seen, so the gain is no test. It grew the metal in just 2 of 12 more that had been set aside as poorer tests. It grew a conducting nitride in 2 of 10 that did, and only from 450 °C. Of 28 that gave an oxide, another nitride or nothing, it wrongly grew the conductor in 11 (4 with that crowding), and nothing in 14. With O₂ or O₃ as the only co-reactant, all 12 processes of Co, Cu, Ni and W really gave oxides, but it gave the metal in 7. It was off by a mean 122 K (23% of the absolute temperature; +89 K with its sign) in 11 lowest reported temperatures of growth, most of all on the nitrides, against 79 K for guessing their median. In 11 temperatures of decomposition, many only bounds and none on Cu or Ni, it was off by 264 K (51%; +264 K), or 135 K (26%; +84 K) with graphite, against 66 K. Those figures count as 650 °C the 2 that didn't grow below that, and the 7 that didn't decompose (1 with graphite)."], "members": [{"member": "NiSi(010)", "note": "Any metal from the precursor by itself grows at this compound face's rates, though it would soon cover the face, so such growth may be false. As the precursor lands, a ligand already lets go of much of its hold on the metal, so its binding includes that, and its first barriers aren't those of the whole molecule. Whether a search finds such a form is partly chance, and can make similar precursors' binding differ by over 2 eV. The precursor's carbon has no sink in the model's main runs, so any that stays shuts the face, and limits the growth by assumption. A lack of deposition by the precursor alone, or a window's upper end, is therefore no sign that it's stable. In the other limit, if its carbon can also become graphite with no barrier, which may be too easy, the precursor alone first goes on depositing at 200 °C in rev-vdW-DF2. Only bare C atoms and chains become graphite, so any other fragments can jam the face, and delay that by over 100 K. Near or below the simulated amounts of Ni* and O*, DFT's layers rebuild the face or react, so their saturation is unsure, and a real face may go on reacting.", "rev-vdW-DF2": 473.0, "r²SCAN+rVV10": 498.0, "optB88-vdW": 473.0, "RPBE": 498.0}, {"member": "NiSi(111)", "note": "No temperature can be given in rev-vdW-DF2, r²SCAN+rVV10, optB88-vdW and RPBE. As the precursor lands, a ligand already lets go of much of its hold on the metal, so its binding includes that, and its first barriers aren't those of the whole molecule. Whether a search finds such a form is partly chance, and can make similar precursors' binding differ by over 2 eV. The precursor's carbon has no sink in the model's main runs, so any that stays shuts the face, and limits the growth by assumption. A lack of deposition by the precursor alone, or a window's upper end, is therefore no sign that it's stable. In the other limit, if its carbon can also become graphite with no barrier, which may be too easy, the precursor alone still stops up to 650 °C in rev-vdW-DF2. Other residues, or fragments that don't reach bare C, can still shut the face, so that is no sign of stability either. Near or below the simulated amounts of O*, DFT's layers rebuild the face or react, so their saturation is unsure, and a real face may go on reacting."}, {"member": "NiSi₂(111)", "note": "No temperature can be given in RPBE. With shared crowding, none. Any metal from the precursor by itself grows at this compound face's rates, though it would soon cover the face, so such growth may be false. The precursor's carbon has no sink in the model's main runs, so any that stays shuts the face, and limits the growth by assumption. A lack of deposition by the precursor alone, or a window's upper end, is therefore no sign that it's stable. In the other limit, if its carbon can also become graphite with no barrier, which may be too easy, the precursor alone still stops up to 650 °C in rev-vdW-DF2. Other residues, or fragments that don't reach bare C, can still shut the face, so that is no sign of stability either. Near or below the simulated amounts of O*, DFT's layers rebuild the face or react, so their saturation is unsure, and a real face may go on reacting.", "rev-vdW-DF2": 823.0, "r²SCAN+rVV10": 898.0, "optB88-vdW": 848.0}, {"member": "δ-Ni₂Si(100)", "note": "No temperature can be given in RPBE. With shared crowding, 323 K. Any metal from the precursor by itself grows at this compound face's rates, though it would soon cover the face, so such growth may be false. The precursor's carbon has no sink in the model's main runs, so any that stays shuts the face, and limits the growth by assumption. A lack of deposition by the precursor alone, or a window's upper end, is therefore no sign that it's stable. In the other limit, if its carbon can also become graphite with no barrier, which may be too easy, the precursor alone first goes on depositing at 425 °C in rev-vdW-DF2. Only bare C atoms and chains become graphite, so any other fragments can jam the face, and delay that by over 100 K.", "rev-vdW-DF2": 698.0, "r²SCAN+rVV10": 748.0, "optB88-vdW": 723.0}], "agreement": {"margin": 25.0, "all methods but RPBE": {"on_each_member's_sign": {"agree": 3, "disagree": 0}, "on_each_pair's_order": {"agree": 3, "disagree": 0}}, "all methods": {"on_each_member's_sign": {"agree": 3, "disagree": 0}, "on_each_pair's_order": {"agree": 3, "disagree": 0}}, "r²SCAN+rVV10 against rev-vdW-DF2": {"on_each_member's_sign": {"agree": 3, "disagree": 0}, "on_each_pair's_order": {"agree": 3, "disagree": 0}, "mean_difference": 50.0, "mean_absolute_difference_as_percent_of_the_mean_size": 7.5, "mean_absolute_difference_in_changes_between_members_as_percent_of_their_mean_size": 14.3}, "optB88-vdW against rev-vdW-DF2": {"on_each_member's_sign": {"agree": 3, "disagree": 0}, "on_each_pair's_order": {"agree": 3, "disagree": 0}, "mean_difference": 16.7, "mean_absolute_difference_as_percent_of_the_mean_size": 2.5, "mean_absolute_difference_in_changes_between_members_as_percent_of_their_mean_size": 7.1}}}, {"quantity": "the lowest temperature at which one dose of the precursor by itself leaves a C atom a nm² in broken ligands, in K", "methods_and_checks": ["Our own mean-field simulations of thermal ALD on one face of the film, every 25 °C from 50 to 650 °C, with rate constants from plane-wave DFT: rev-vdW-DF2's structures and vibrations, and each functional's single points. Doses are 10 Pa of the precursor for 2 s and 100 Pa of each co-reactant for 10 s. optB88-vdW is close kin to rev-vdW-DF2, and RPBE has no dispersion, which can give a molecule a false barrier to landing. The model has only the film's own surface and buries free carbon only where a quantity says so, so it can miss the decomposition that ends a real window. It assumes that by-products never return, so that an uphill cycle can run, that a dose of Si or B limits itself, and that just one layer of a compound film can react in a cycle, and mixes freely. It also assumes that H and a co-reactant's own species don't crowd the precursor's, though in DFT's layers they do. Many windows rest on that, so a note gives rev-vdW-DF2's value with shared crowding where it differs. Each cycle has its own list of steps, whose choice can change a carbon-bearing precursor's growth hundreds of times, and decide whether there is any. A full layer can jam, since a step's products need their whole size in it, which can give a false lack of growth. Growth can be very sensitive to those sizes: making one residue 7% smaller cut one cycle's a hundredfold, and giving fragments that differ only in H their own sizes, in place of one, moved some onsets by over 200 K, in several functionals alike. Growth counts as the film's where it's near its composition, the precursor doesn't go on depositing with its residues, and no one foreign solid stays favoured, with over one atom a nm² of its foreign elements on the face, through all the doses (in unlimited growth, the precursor's) of the last cycle, or of most of the last ones where they swing. One usually is after some dose, so a real film may be impure. Growth doesn't count as self-limited where a longer dose of the precursor, or of a co-reactant with Al or Zn, was found to raise the deposit steeply, to several layers. All four functionals put every checked deposition from a halide, a carbonyl or RuO4 too far uphill, by about half of its enthalpy's mean size, so a lack of growth, or etching, may be false even where they agree. This model missed our pass mark against published processes (70% of each outcome right, and temperatures within 50 K, better than guessing their median and 75% in order). So did an earlier version, whose cases guided its changes. It ran at its own doses, on flat faces, and is fitted to no case, but wasn't built blind to any. Growth counted, self-limited or not, at any temperature that the paper tried, unless one foreign solid stayed favoured. The figures are rev-vdW-DF2's. Its new cases are too few for a pass. Of 6 processes that grew the metal, it grew it in 3, but all of those are just old cases with one more dose. In 6 that grew an oxide or a nitride, it grew no metal, but nothing else either. For 7 precursors, its temperatures of decomposition were a mean 219 K from the published ones (42% of the absolute temperature; +162 K with its sign), or 120 K (23%; +40 K) if their carbon can become graphite, against 85 K for guessing their median. Many of the published ones are only upper bounds, and one is disputed. On the old cases, which are no test of the changes, it grew the metal in 19 of the 24 that did (RPBE in 4, and rev-vdW-DF2 in 2 if every adsorbate crowds every other), and wrongly in 3 of the 11 that didn't. It was off by 78 K (16%; +58 K) in 18 lowest reported temperatures of growth, against 47 K for guessing, and by 267 K (50%; +255 K) in 8 of decomposition, or 126 K (24%; +37 K) with graphite, against 86 K. Temperatures outside 50 to 650 °C count as those ends, and without graphite 9 of the 15 precursors didn't decompose below 650 °C. Most of the processes that grew the metal burn the ligands of Ru, Rh or Ir, and none confirms the model's growth from a chloride, or of a silicide or an aluminide. The model also missed our pass mark on published processes for Co, Cu, Ni, Pt, W and four nitrides, with no silicide or aluminide among them. They were listed beforehand, but the model was then changed after runs on closely related cycles, and a few weren't calculated. In rev-vdW-DF2 it grew the metal in 13 of 15 that did (7 if every adsorbate crowds every other, and 4 in RPBE), though two of those were only a Cu precursor's own decomposition. The count stayed at 13 until more of nitrogen's steps were added, which made it 14, but that came after these results had been seen, so the gain is no test. It grew the metal in just 2 of 12 more that had been set aside as poorer tests. It grew a conducting nitride in 2 of 10 that did, and only from 450 °C. Of 28 that gave an oxide, another nitride or nothing, it wrongly grew the conductor in 11 (4 with that crowding), and nothing in 14. With O₂ or O₃ as the only co-reactant, all 12 processes of Co, Cu, Ni and W really gave oxides, but it gave the metal in 7. It was off by a mean 122 K (23% of the absolute temperature; +89 K with its sign) in 11 lowest reported temperatures of growth, most of all on the nitrides, against 79 K for guessing their median. In 11 temperatures of decomposition, many only bounds and none on Cu or Ni, it was off by 264 K (51%; +264 K), or 135 K (26%; +84 K) with graphite, against 66 K. Those figures count as 650 °C the 2 that didn't grow below that, and the 7 that didn't decompose (1 with graphite)."], "members": [{"member": "NiSi(010)", "note": "Perhaps lower in rev-vdW-DF2, r²SCAN+rVV10, optB88-vdW and RPBE. With shared crowding, 398 K. Any metal from the precursor by itself grows at this compound face's rates, though it would soon cover the face, so such growth may be false. As the precursor lands, a ligand already lets go of much of its hold on the metal, so its binding includes that, and its first barriers aren't those of the whole molecule. Whether a search finds such a form is partly chance, and can make similar precursors' binding differ by over 2 eV. The precursor's carbon has no sink in the model's main runs, so any that stays shuts the face, and limits the growth by assumption. A lack of deposition by the precursor alone, or a window's upper end, is therefore no sign that it's stable. In the other limit, if its carbon can also become graphite with no barrier, which may be too easy, the precursor alone first goes on depositing at 200 °C in rev-vdW-DF2. Only bare C atoms and chains become graphite, so any other fragments can jam the face, and delay that by over 100 K. Near or below the simulated amounts of Ni* and O*, DFT's layers rebuild the face or react, so their saturation is unsure, and a real face may go on reacting.", "rev-vdW-DF2": 323.0, "r²SCAN+rVV10": 323.0, "optB88-vdW": 323.0, "RPBE": 323.0}, {"member": "NiSi(111)", "note": "Perhaps lower in rev-vdW-DF2, r²SCAN+rVV10 and optB88-vdW. With shared crowding, 448 K. As the precursor lands, a ligand already lets go of much of its hold on the metal, so its binding includes that, and its first barriers aren't those of the whole molecule. Whether a search finds such a form is partly chance, and can make similar precursors' binding differ by over 2 eV. The precursor's carbon has no sink in the model's main runs, so any that stays shuts the face, and limits the growth by assumption. A lack of deposition by the precursor alone, or a window's upper end, is therefore no sign that it's stable. In the other limit, if its carbon can also become graphite with no barrier, which may be too easy, the precursor alone still stops up to 650 °C in rev-vdW-DF2. Other residues, or fragments that don't reach bare C, can still shut the face, so that is no sign of stability either. Near or below the simulated amounts of O*, DFT's layers rebuild the face or react, so their saturation is unsure, and a real face may go on reacting.", "rev-vdW-DF2": 323.0, "r²SCAN+rVV10": 323.0, "optB88-vdW": 323.0}, {"member": "NiSi₂(111)", "note": "None up to 923 K in RPBE. Perhaps lower in rev-vdW-DF2, r²SCAN+rVV10 and optB88-vdW. With shared crowding, 473 K. Any metal from the precursor by itself grows at this compound face's rates, though it would soon cover the face, so such growth may be false. The precursor's carbon has no sink in the model's main runs, so any that stays shuts the face, and limits the growth by assumption. A lack of deposition by the precursor alone, or a window's upper end, is therefore no sign that it's stable. In the other limit, if its carbon can also become graphite with no barrier, which may be too easy, the precursor alone still stops up to 650 °C in rev-vdW-DF2. Other residues, or fragments that don't reach bare C, can still shut the face, so that is no sign of stability either. Near or below the simulated amounts of O*, DFT's layers rebuild the face or react, so their saturation is unsure, and a real face may go on reacting.", "rev-vdW-DF2": 323.0, "r²SCAN+rVV10": 323.0, "optB88-vdW": 323.0}, {"member": "δ-Ni₂Si(100)", "note": "None up to 923 K in RPBE. Perhaps lower in rev-vdW-DF2, r²SCAN+rVV10 and optB88-vdW. With shared crowding, 373 K. Any metal from the precursor by itself grows at this compound face's rates, though it would soon cover the face, so such growth may be false. The precursor's carbon has no sink in the model's main runs, so any that stays shuts the face, and limits the growth by assumption. A lack of deposition by the precursor alone, or a window's upper end, is therefore no sign that it's stable. In the other limit, if its carbon can also become graphite with no barrier, which may be too easy, the precursor alone first goes on depositing at 425 °C in rev-vdW-DF2. Only bare C atoms and chains become graphite, so any other fragments can jam the face, and delay that by over 100 K.", "rev-vdW-DF2": 323.0, "r²SCAN+rVV10": 323.0, "optB88-vdW": 323.0}]}, {"quantity": "the lowest temperature at which the precursor by itself goes on depositing if its carbon can also become graphite with no barrier, in K", "methods_and_checks": ["Our own mean-field simulations of thermal ALD on one face of the film, every 25 °C from 50 to 650 °C, with rate constants from plane-wave DFT: rev-vdW-DF2's structures and vibrations, and each functional's single points. Doses are 10 Pa of the precursor for 2 s and 100 Pa of each co-reactant for 10 s. optB88-vdW is close kin to rev-vdW-DF2, and RPBE has no dispersion, which can give a molecule a false barrier to landing. The model has only the film's own surface and buries free carbon only where a quantity says so, so it can miss the decomposition that ends a real window. It assumes that by-products never return, so that an uphill cycle can run, that a dose of Si or B limits itself, and that just one layer of a compound film can react in a cycle, and mixes freely. It also assumes that H and a co-reactant's own species don't crowd the precursor's, though in DFT's layers they do. Many windows rest on that, so a note gives rev-vdW-DF2's value with shared crowding where it differs. Each cycle has its own list of steps, whose choice can change a carbon-bearing precursor's growth hundreds of times, and decide whether there is any. A full layer can jam, since a step's products need their whole size in it, which can give a false lack of growth. Growth can be very sensitive to those sizes: making one residue 7% smaller cut one cycle's a hundredfold, and giving fragments that differ only in H their own sizes, in place of one, moved some onsets by over 200 K, in several functionals alike. Growth counts as the film's where it's near its composition, the precursor doesn't go on depositing with its residues, and no one foreign solid stays favoured, with over one atom a nm² of its foreign elements on the face, through all the doses (in unlimited growth, the precursor's) of the last cycle, or of most of the last ones where they swing. One usually is after some dose, so a real film may be impure. Growth doesn't count as self-limited where a longer dose of the precursor, or of a co-reactant with Al or Zn, was found to raise the deposit steeply, to several layers. All four functionals put every checked deposition from a halide, a carbonyl or RuO4 too far uphill, by about half of its enthalpy's mean size, so a lack of growth, or etching, may be false even where they agree. This model missed our pass mark against published processes (70% of each outcome right, and temperatures within 50 K, better than guessing their median and 75% in order). So did an earlier version, whose cases guided its changes. It ran at its own doses, on flat faces, and is fitted to no case, but wasn't built blind to any. Growth counted, self-limited or not, at any temperature that the paper tried, unless one foreign solid stayed favoured. The figures are rev-vdW-DF2's. Its new cases are too few for a pass. Of 6 processes that grew the metal, it grew it in 3, but all of those are just old cases with one more dose. In 6 that grew an oxide or a nitride, it grew no metal, but nothing else either. For 7 precursors, its temperatures of decomposition were a mean 219 K from the published ones (42% of the absolute temperature; +162 K with its sign), or 120 K (23%; +40 K) if their carbon can become graphite, against 85 K for guessing their median. Many of the published ones are only upper bounds, and one is disputed. On the old cases, which are no test of the changes, it grew the metal in 19 of the 24 that did (RPBE in 4, and rev-vdW-DF2 in 2 if every adsorbate crowds every other), and wrongly in 3 of the 11 that didn't. It was off by 78 K (16%; +58 K) in 18 lowest reported temperatures of growth, against 47 K for guessing, and by 267 K (50%; +255 K) in 8 of decomposition, or 126 K (24%; +37 K) with graphite, against 86 K. Temperatures outside 50 to 650 °C count as those ends, and without graphite 9 of the 15 precursors didn't decompose below 650 °C. Most of the processes that grew the metal burn the ligands of Ru, Rh or Ir, and none confirms the model's growth from a chloride, or of a silicide or an aluminide. The model also missed our pass mark on published processes for Co, Cu, Ni, Pt, W and four nitrides, with no silicide or aluminide among them. They were listed beforehand, but the model was then changed after runs on closely related cycles, and a few weren't calculated. In rev-vdW-DF2 it grew the metal in 13 of 15 that did (7 if every adsorbate crowds every other, and 4 in RPBE), though two of those were only a Cu precursor's own decomposition. The count stayed at 13 until more of nitrogen's steps were added, which made it 14, but that came after these results had been seen, so the gain is no test. It grew the metal in just 2 of 12 more that had been set aside as poorer tests. It grew a conducting nitride in 2 of 10 that did, and only from 450 °C. Of 28 that gave an oxide, another nitride or nothing, it wrongly grew the conductor in 11 (4 with that crowding), and nothing in 14. With O₂ or O₃ as the only co-reactant, all 12 processes of Co, Cu, Ni and W really gave oxides, but it gave the metal in 7. It was off by a mean 122 K (23% of the absolute temperature; +89 K with its sign) in 11 lowest reported temperatures of growth, most of all on the nitrides, against 79 K for guessing their median. In 11 temperatures of decomposition, many only bounds and none on Cu or Ni, it was off by 264 K (51%; +264 K), or 135 K (26%; +84 K) with graphite, against 66 K. Those figures count as 650 °C the 2 that didn't grow below that, and the 7 that didn't decompose (1 with graphite)."], "members": [{"member": "NiSi(010)", "note": "Any metal from the precursor by itself grows at this compound face's rates, though it would soon cover the face, so such growth may be false. As the precursor lands, a ligand already lets go of much of its hold on the metal, so its binding includes that, and its first barriers aren't those of the whole molecule. Whether a search finds such a form is partly chance, and can make similar precursors' binding differ by over 2 eV. The precursor's carbon has no sink in the model's main runs, so any that stays shuts the face, and limits the growth by assumption. A lack of deposition by the precursor alone, or a window's upper end, is therefore no sign that it's stable. In the other limit, if its carbon can also become graphite with no barrier, which may be too easy, the precursor alone first goes on depositing at 200 °C in rev-vdW-DF2. Only bare C atoms and chains become graphite, so any other fragments can jam the face, and delay that by over 100 K. Near or below the simulated amounts of Ni* and O*, DFT's layers rebuild the face or react, so their saturation is unsure, and a real face may go on reacting.", "rev-vdW-DF2": 473.0, "r²SCAN+rVV10": 498.0, "optB88-vdW": 473.0, "RPBE": 498.0}, {"member": "NiSi(111)", "note": "No temperature can be given in rev-vdW-DF2, r²SCAN+rVV10, optB88-vdW and RPBE. As the precursor lands, a ligand already lets go of much of its hold on the metal, so its binding includes that, and its first barriers aren't those of the whole molecule. Whether a search finds such a form is partly chance, and can make similar precursors' binding differ by over 2 eV. The precursor's carbon has no sink in the model's main runs, so any that stays shuts the face, and limits the growth by assumption. A lack of deposition by the precursor alone, or a window's upper end, is therefore no sign that it's stable. In the other limit, if its carbon can also become graphite with no barrier, which may be too easy, the precursor alone still stops up to 650 °C in rev-vdW-DF2. Other residues, or fragments that don't reach bare C, can still shut the face, so that is no sign of stability either. Near or below the simulated amounts of O*, DFT's layers rebuild the face or react, so their saturation is unsure, and a real face may go on reacting."}, {"member": "NiSi₂(111)", "note": "No temperature can be given in rev-vdW-DF2, r²SCAN+rVV10, optB88-vdW and RPBE. Any metal from the precursor by itself grows at this compound face's rates, though it would soon cover the face, so such growth may be false. The precursor's carbon has no sink in the model's main runs, so any that stays shuts the face, and limits the growth by assumption. A lack of deposition by the precursor alone, or a window's upper end, is therefore no sign that it's stable. In the other limit, if its carbon can also become graphite with no barrier, which may be too easy, the precursor alone still stops up to 650 °C in rev-vdW-DF2. Other residues, or fragments that don't reach bare C, can still shut the face, so that is no sign of stability either. Near or below the simulated amounts of O*, DFT's layers rebuild the face or react, so their saturation is unsure, and a real face may go on reacting."}, {"member": "δ-Ni₂Si(100)", "note": "With shared crowding, 323 K. Any metal from the precursor by itself grows at this compound face's rates, though it would soon cover the face, so such growth may be false. The precursor's carbon has no sink in the model's main runs, so any that stays shuts the face, and limits the growth by assumption. A lack of deposition by the precursor alone, or a window's upper end, is therefore no sign that it's stable. In the other limit, if its carbon can also become graphite with no barrier, which may be too easy, the precursor alone first goes on depositing at 425 °C in rev-vdW-DF2. Only bare C atoms and chains become graphite, so any other fragments can jam the face, and delay that by over 100 K.", "rev-vdW-DF2": 698.0, "r²SCAN+rVV10": 748.0, "optB88-vdW": 698.0, "RPBE": 923.0}], "agreement": {"margin": 25.0, "all methods but RPBE": {"on_each_member's_sign": {"agree": 2, "disagree": 0}, "on_each_pair's_order": {"agree": 1, "disagree": 0}}, "all methods": {"on_each_member's_sign": {"agree": 2, "disagree": 0}, "on_each_pair's_order": {"agree": 1, "disagree": 0}}, "r²SCAN+rVV10 against rev-vdW-DF2": {"on_each_member's_sign": {"agree": 2, "disagree": 0}, "on_each_pair's_order": {"agree": 1, "disagree": 0}, "mean_difference": 37.5, "mean_absolute_difference_as_percent_of_the_mean_size": 6.4, "mean_absolute_difference_in_changes_between_members_as_percent_of_their_mean_size": 11.1}, "optB88-vdW against rev-vdW-DF2": {"on_each_member's_sign": {"agree": 2, "disagree": 0}, "on_each_pair's_order": {"agree": 1, "disagree": 0}, "mean_difference": 0.0, "mean_absolute_difference_as_percent_of_the_mean_size": 0.0, "mean_absolute_difference_in_changes_between_members_as_percent_of_their_mean_size": 0.0}, "RPBE against rev-vdW-DF2": {"on_each_member's_sign": {"agree": 2, "disagree": 0}, "on_each_pair's_order": {"agree": 1, "disagree": 0}, "mean_difference": 125.0, "mean_absolute_difference_as_percent_of_the_mean_size": 21.3, "mean_absolute_difference_in_changes_between_members_as_percent_of_their_mean_size": 88.9}}}, {"quantity": "the width of the film's window of self-limited growth up to 400 °C, in K (25 for each temperature in it)", "methods_and_checks": ["Our own mean-field simulations of thermal ALD on one face of the film, every 25 °C from 50 to 650 °C, with rate constants from plane-wave DFT: rev-vdW-DF2's structures and vibrations, and each functional's single points. Doses are 10 Pa of the precursor for 2 s and 100 Pa of each co-reactant for 10 s. optB88-vdW is close kin to rev-vdW-DF2, and RPBE has no dispersion, which can give a molecule a false barrier to landing. The model has only the film's own surface and buries free carbon only where a quantity says so, so it can miss the decomposition that ends a real window. It assumes that by-products never return, so that an uphill cycle can run, that a dose of Si or B limits itself, and that just one layer of a compound film can react in a cycle, and mixes freely. It also assumes that H and a co-reactant's own species don't crowd the precursor's, though in DFT's layers they do. Many windows rest on that, so a note gives rev-vdW-DF2's value with shared crowding where it differs. Each cycle has its own list of steps, whose choice can change a carbon-bearing precursor's growth hundreds of times, and decide whether there is any. A full layer can jam, since a step's products need their whole size in it, which can give a false lack of growth. Growth can be very sensitive to those sizes: making one residue 7% smaller cut one cycle's a hundredfold, and giving fragments that differ only in H their own sizes, in place of one, moved some onsets by over 200 K, in several functionals alike. Growth counts as the film's where it's near its composition, the precursor doesn't go on depositing with its residues, and no one foreign solid stays favoured, with over one atom a nm² of its foreign elements on the face, through all the doses (in unlimited growth, the precursor's) of the last cycle, or of most of the last ones where they swing. One usually is after some dose, so a real film may be impure. Growth doesn't count as self-limited where a longer dose of the precursor, or of a co-reactant with Al or Zn, was found to raise the deposit steeply, to several layers. All four functionals put every checked deposition from a halide, a carbonyl or RuO4 too far uphill, by about half of its enthalpy's mean size, so a lack of growth, or etching, may be false even where they agree. This model missed our pass mark against published processes (70% of each outcome right, and temperatures within 50 K, better than guessing their median and 75% in order). So did an earlier version, whose cases guided its changes. It ran at its own doses, on flat faces, and is fitted to no case, but wasn't built blind to any. Growth counted, self-limited or not, at any temperature that the paper tried, unless one foreign solid stayed favoured. The figures are rev-vdW-DF2's. Its new cases are too few for a pass. Of 6 processes that grew the metal, it grew it in 3, but all of those are just old cases with one more dose. In 6 that grew an oxide or a nitride, it grew no metal, but nothing else either. For 7 precursors, its temperatures of decomposition were a mean 219 K from the published ones (42% of the absolute temperature; +162 K with its sign), or 120 K (23%; +40 K) if their carbon can become graphite, against 85 K for guessing their median. Many of the published ones are only upper bounds, and one is disputed. On the old cases, which are no test of the changes, it grew the metal in 19 of the 24 that did (RPBE in 4, and rev-vdW-DF2 in 2 if every adsorbate crowds every other), and wrongly in 3 of the 11 that didn't. It was off by 78 K (16%; +58 K) in 18 lowest reported temperatures of growth, against 47 K for guessing, and by 267 K (50%; +255 K) in 8 of decomposition, or 126 K (24%; +37 K) with graphite, against 86 K. Temperatures outside 50 to 650 °C count as those ends, and without graphite 9 of the 15 precursors didn't decompose below 650 °C. Most of the processes that grew the metal burn the ligands of Ru, Rh or Ir, and none confirms the model's growth from a chloride, or of a silicide or an aluminide. The model also missed our pass mark on published processes for Co, Cu, Ni, Pt, W and four nitrides, with no silicide or aluminide among them. They were listed beforehand, but the model was then changed after runs on closely related cycles, and a few weren't calculated. In rev-vdW-DF2 it grew the metal in 13 of 15 that did (7 if every adsorbate crowds every other, and 4 in RPBE), though two of those were only a Cu precursor's own decomposition. The count stayed at 13 until more of nitrogen's steps were added, which made it 14, but that came after these results had been seen, so the gain is no test. It grew the metal in just 2 of 12 more that had been set aside as poorer tests. It grew a conducting nitride in 2 of 10 that did, and only from 450 °C. Of 28 that gave an oxide, another nitride or nothing, it wrongly grew the conductor in 11 (4 with that crowding), and nothing in 14. With O₂ or O₃ as the only co-reactant, all 12 processes of Co, Cu, Ni and W really gave oxides, but it gave the metal in 7. It was off by a mean 122 K (23% of the absolute temperature; +89 K with its sign) in 11 lowest reported temperatures of growth, most of all on the nitrides, against 79 K for guessing their median. In 11 temperatures of decomposition, many only bounds and none on Cu or Ni, it was off by 264 K (51%; +264 K), or 135 K (26%; +84 K) with graphite, against 66 K. Those figures count as 650 °C the 2 that didn't grow below that, and the 7 that didn't decompose (1 with graphite)."], "members": [{"member": "NiSi(010)", "note": "Any metal from the precursor by itself grows at this compound face's rates, though it would soon cover the face, so such growth may be false. As the precursor lands, a ligand already lets go of much of its hold on the metal, so its binding includes that, and its first barriers aren't those of the whole molecule. Whether a search finds such a form is partly chance, and can make similar precursors' binding differ by over 2 eV. The precursor's carbon has no sink in the model's main runs, so any that stays shuts the face, and limits the growth by assumption. A lack of deposition by the precursor alone, or a window's upper end, is therefore no sign that it's stable. In the other limit, if its carbon can also become graphite with no barrier, which may be too easy, the precursor alone first goes on depositing at 200 °C in rev-vdW-DF2. Only bare C atoms and chains become graphite, so any other fragments can jam the face, and delay that by over 100 K. Near or below the simulated amounts of Ni* and O*, DFT's layers rebuild the face or react, so their saturation is unsure, and a real face may go on reacting.", "rev-vdW-DF2": 0.0, "r²SCAN+rVV10": 0.0, "optB88-vdW": 0.0, "RPBE": 0.0}, {"member": "NiSi(111)", "note": "As the precursor lands, a ligand already lets go of much of its hold on the metal, so its binding includes that, and its first barriers aren't those of the whole molecule. Whether a search finds such a form is partly chance, and can make similar precursors' binding differ by over 2 eV. The precursor's carbon has no sink in the model's main runs, so any that stays shuts the face, and limits the growth by assumption. A lack of deposition by the precursor alone, or a window's upper end, is therefore no sign that it's stable. In the other limit, if its carbon can also become graphite with no barrier, which may be too easy, the precursor alone still stops up to 650 °C in rev-vdW-DF2. Other residues, or fragments that don't reach bare C, can still shut the face, so that is no sign of stability either. Near or below the simulated amounts of O*, DFT's layers rebuild the face or react, so their saturation is unsure, and a real face may go on reacting.", "rev-vdW-DF2": 0.0, "r²SCAN+rVV10": 0.0, "optB88-vdW": 0.0, "RPBE": 0.0}, {"member": "NiSi₂(111)", "note": "Any metal from the precursor by itself grows at this compound face's rates, though it would soon cover the face, so such growth may be false. The precursor's carbon has no sink in the model's main runs, so any that stays shuts the face, and limits the growth by assumption. A lack of deposition by the precursor alone, or a window's upper end, is therefore no sign that it's stable. In the other limit, if its carbon can also become graphite with no barrier, which may be too easy, the precursor alone still stops up to 650 °C in rev-vdW-DF2. Other residues, or fragments that don't reach bare C, can still shut the face, so that is no sign of stability either. Growth counts as self-limited at 625 °C in rev-vdW-DF2, though it's unlimited at a lower temperature. Only thresholds tell the two apart, so it may still rise in step with the dose. Near or below the simulated amounts of O*, DFT's layers rebuild the face or react, so their saturation is unsure, and a real face may go on reacting.", "rev-vdW-DF2": 0.0, "r²SCAN+rVV10": 0.0, "optB88-vdW": 0.0, "RPBE": 0.0}, {"member": "δ-Ni₂Si(100)", "note": "With shared crowding, 0 K. At 375 °C, in most or all of the last cycles, rev-vdW-DF2 favours solid SiO2 after Ni(dmap)2, by 0.87 eV an atom; and SiO2 after Si2Cl6, by 1.23 eV an atom. The model keeps such atoms on top, for another dose to remove, so a real film may be less pure, or that solid. Any metal from the precursor by itself grows at this compound face's rates, though it would soon cover the face, so such growth may be false. The precursor's carbon has no sink in the model's main runs, so any that stays shuts the face, and limits the growth by assumption. A lack of deposition by the precursor alone, or a window's upper end, is therefore no sign that it's stable. In the other limit, if its carbon can also become graphite with no barrier, which may be too easy, the precursor alone first goes on depositing at 425 °C in rev-vdW-DF2. Only bare C atoms and chains become graphite, so any other fragments can jam the face, and delay that by over 100 K. At 375 °C in r²SCAN+rVV10 the cycles don't settle, but swing, and their mean is given. Such swings need the model's uniform layer, and may not be real. In rev-vdW-DF2 at 375 °C a dose converts or removes nearly all of the main solid in the one layer within reach, so with a deeper reach it might go on.", "rev-vdW-DF2": 100.0, "r²SCAN+rVV10": 200.0, "optB88-vdW": 50.0, "RPBE": 0.0}], "agreement": {"margin": 25.0, "all methods but RPBE": {"on_each_member's_sign": {"agree": 1, "disagree": 0, "too_close_to_tell": 3}, "on_each_pair's_order": {"agree": 3, "disagree": 0, "too_close_to_tell": 3}}, "all methods": {"on_each_member's_sign": {"agree": 0, "disagree": 0, "too_close_to_tell": 4}, "on_each_pair's_order": {"agree": 0, "disagree": 0, "too_close_to_tell": 6}}, "r²SCAN+rVV10 against rev-vdW-DF2": {"on_each_member's_sign": {"agree": 1, "disagree": 0, "too_close_to_tell": 3}, "on_each_pair's_order": {"agree": 3, "disagree": 0, "too_close_to_tell": 3}, "mean_difference": 25.0, "mean_absolute_difference_as_percent_of_the_mean_size": null, "mean_absolute_difference_in_changes_between_members_as_percent_of_their_mean_size": 100.0}, "optB88-vdW against rev-vdW-DF2": {"on_each_member's_sign": {"agree": 1, "disagree": 0, "too_close_to_tell": 3}, "on_each_pair's_order": {"agree": 3, "disagree": 0, "too_close_to_tell": 3}, "mean_difference": -12.5, "mean_absolute_difference_as_percent_of_the_mean_size": null, "mean_absolute_difference_in_changes_between_members_as_percent_of_their_mean_size": 50.0}, "RPBE against rev-vdW-DF2": {"on_each_member's_sign": {"agree": 0, "disagree": 0, "too_close_to_tell": 4}, "on_each_pair's_order": {"agree": 0, "disagree": 0, "too_close_to_tell": 6}, "mean_difference": -25.0, "mean_absolute_difference_as_percent_of_the_mean_size": null, "mean_absolute_difference_in_changes_between_members_as_percent_of_their_mean_size": 100.0}}}]}